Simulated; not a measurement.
{"formula": "La20Fe8C12Te7", "space_group": "Fm-3m", "property": "altermagnetism and spin splitting", "method": {"name": "r²SCAN", "program": "dft", "known_error": "Its classing of a given order agreed with a second analysis for all 137 antiferromagnets in our tests, so it is as sure as the calculated order and structure."}, "notes": ["The values leave out spin–orbit coupling.", "The remaining notes are on the crystal's structure and ground state.", "r²SCAN can give a metal moments that are too large, or that the real one lacks, and can choose the wrong order."], "values": {"is_altermagnet": false, "largest_spin_moment_within_a_sphere_μB": 2.27, "best_other_order_less_best_altermagnet_meV_per_magnetic_atom": -15}, "structure": {"cell": {"a": 16.506}, "sites": [["La", "32f", 0.3619, 0.3619, 0.3619], ["La", "48h", 0, 0.1716, 0.1716], ["Fe", "32f", 0.1942, 0.1942, 0.1942], ["C", "48g", 0.105, 0.25, 0.25], ["Te", "4a", 0, 0, 0], ["Te", "24e", 0.287, 0, 0]], "relaxed_in": "r²SCAN", "starting_structure": "a guess, made by putting other elements into another crystal's structure, and relaxing or resizing it with learned potentials"}, "ground_state": {"method": "r²SCAN", "program": "dft", "energy_above_hull_meV_per_atom": 0, "magnetic_order": "antiferromagnetic"}, "notes_on_the_results": {"notes": ["In the calculated order, spins are parallel out to 2.61 Å, and opposed in all of the Fe–Fe pairs at 6.41 Å and in all at 6.92 Å. The real crystal's pattern can be another.", "It isn't an altermagnet, since an inversion takes one spin's atoms to the other's, which makes the two spins' bands the same at every k-point. Of the orders that were searched, the best altermagnet lies 15 meV per Fe higher."]}}